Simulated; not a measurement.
{"formula": "Pd5Zn2In", "space_group": "I4/mmm", "property": "plasma frequency and Fermi velocity", "method": {"name": "r²SCAN", "program": "The DFT code and BoltzTraP2 26.3.1", "known_error": "In our tests on 28 metals, its plasma frequencies missed the measured ones by 13% in the median and were mostly too high, most of all in the magnets Fe and FeSn, at 1.7 and 2.6 times the measured."}, "notes": ["BoltzTraP2 interpolated the bands from 525 irreducible k-points. The sums over the Fermi surface are at 300 K, without spin–orbit coupling. The plasma frequency is Drude's, unscreened. All electrons are taken to have one mean free path λ, which isn't calculated. Correlations that make electrons heavier are left out."], "values": {"plasma_frequency_eV": 5.3, "rms_fermi_velocity_1e5_m_per_s": 7.49, "resistivity_times_mean_free_path_1e-16_ohm_m2": 13.5, "lowest_plasma_frequency_eV": 5.11, "highest_plasma_frequency_eV": 5.67, "resistivity_times_mean_free_path_along_best_axis_1e-16_ohm_m2": 11.4, "resistivity_times_mean_free_path_along_worst_axis_1e-16_ohm_m2": 14.9}, "structure": {"cell": {"a": 4.094, "c": 14.259}, "sites": [["Pd", "2a", 0, 0, 0], ["Pd", "8g", 0, 0.5, 0.1374], ["Zn", "4e", 0, 0, 0.2486], ["In", "2b", 0, 0, 0.5]], "relaxed_in": "r²SCAN", "starting_structure": "a guess, made by putting other elements into another crystal's structure, and relaxing or resizing it with learned potentials"}, "ground_state": {"method": "r²SCAN", "program": "dft", "energy_above_hull_meV_per_atom": 0, "magnetic_order": "none"}, "notes_on_the_results": {"notes": ["The plasma frequency is 5.11 eV in the ab plane and 5.67 along c, with a root mean square of 5.30. On their own k-mesh, these sums have 0.29 states per eV and atom at the Fermi level.", "The resistivity times λ is 14.9 × 10⁻¹⁶ Ω m² in the ab plane and 11.4 along c, with a harmonic mean of 13.5."]}, "run_times": {"this_property": ["r²SCAN single point with band energies, 2 runs (8 atoms, 400 k-points): 14 s (bands at 87 k-points) and 18 s (bands at 161 k-points) on 4 vCPUs (AMD EPYC).", "r²SCAN single point with band energies, 3 runs (8 atoms, 400 k-points): from 11 s (bands at 525 k-points) to 16 s (bands at 320 k-points) on 16 vCPUs (AMD EPYC), summing to 39 s.", "BoltzTraP2, band interpolation and Boltzmann transport, 3 runs (8 atoms, 5 bands): from 12 s (87 irreducible k-points) to 15 s (525 irreducible k-points) on 4 vCPUs (Intel Xeon), summing to 42 s.", "Together these used 15 vCPU-minutes."]}}